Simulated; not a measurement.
{"step": "Al(CH3)2ClF* → Al(CH3)2F* + Cl*", "face": "Al₃Ti(110)", "method": "r²SCAN+rVV10 single points in two plane-wave PAW programs, our DFT code and VASP 6.6.1 (at 600 eV, mostly on its GW or hard potentials, with real-space projectors and from a rough start in RPBE), on a saddle and the minima on its two sides, as rev-vdW-DF2 made them from a learned potential's path. They share the slab of 84 atoms, the k-mesh and the smearing. Both values are without spin, so that they can be compared. rev-vdW-DF2 found no moment at the saddle, though r²SCAN may have a lower, magnetic state. The minima needn't be the lowest states of the reactants and products, and a star marks what is adsorbed. This tests the programs, and says nothing of the functional's own error.", "bonded": {"before": "Cl to 1 Al; F to 1 Al", "top": "Cl to 1 Al; F to 1 Al", "after": "Al to 2 Al and 1 Ti; Cl to 1 Al; F to 1 Al"}, "top_above_the_minimum_before_it_eV": {"our DFT code": 0.146, "VASP": 0.145, "difference": "0.001 eV, 0.7% of their mean size"}, "top_above_the_minimum_after_it_eV": {"our DFT code": 0.198, "VASP": 0.21, "difference": "0.012 eV, 5.9% of their mean size"}, "run_times": ["r²SCAN+rVV10 single point on a slab in our DFT code, with a search for lower electronic states, 3 runs (95 atoms): 127 to 478 s each on 16 vCPUs (AMD EPYC, Intel Xeon)."]}